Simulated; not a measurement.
{"formula": "Sr9As4S15", "space_group": "R3m", "property": "surface energy and band edges", "of": {"face": "(1 0 -1 1)", "terminations": ["S, with S at 1.09 Å beneath it as cut", "2 S, with 2 As at 0.09 Å and Sr2S2 at 1.29 Å beneath it as cut"]}, "method": {"name": "r²SCAN+rVV10 on a slab", "program": "dft"}, "notes": ["The cut isn't flat, but goes round some atoms.", "The cut breaks 13.3 Sr–S (2.94 to 3.19 Å) bonds per nm², for the two new faces together.", "The slab's two sides differ, so its energy and stress are their means, and any pair of numbers is in the order of the terminations.", "The slab is bare and stoichiometric. A learned potential (PET-OMat) chose its cut.", "The remaining notes are on the crystal's structure and ground state.", "The gap in r²SCAN+rVV10 is typically 20 to 30% too narrow, by our tests."], "caution": "Some of these results are doubtful; see the notes after them.", "structure": {"cell": {"a": 18.093, "c": 7.6}, "sites": [["Sr", "9b", 0.0844, 0.9156, 0], ["Sr", "18c", 0.1065, 0.4221, 0.1534], ["As", "3a", 0, 0, 0.5822], ["As", "9b", 0.1923, 0.8077, 0.7145], ["S", "9b", 0.146, 0.854, 0.3019], ["S", "9b", 0.2522, 0.7478, 0.891], ["S", "9b", 0.2694, 0.7306, 0.3888], ["S", "18c", 0.0264, 0.4197, 0.5011]], "relaxed_in": "r²SCAN+rVV10", "starting_structure": "a guess, made by putting other elements into another crystal's structure, and relaxing or resizing it with learned potentials", "slab": {"atoms": 84, "thickness_A": 20.5, "surface_cell": {"a": 10.75, "b": 10.75, "gamma": 114.6}}}, "values": {"mean_surface_energy_J_per_m2": null, "ionisation_energy_eV": null, "electron_affinity_eV": null}, "ground_state": {"method": "r²SCAN+rVV10", "program": "dft", "energy_above_hull_meV_per_atom": 0, "magnetic_order": "none"}, "notes_on_the_results": {"notes": ["As cut, the slab has an electric field inside, from a polar cut or from charge that passes between its sides, and it wasn't relaxed. Another termination of this face needn't have one. Such a field tilts a slab's levels, and makes its energy depend on its thickness. So its figures are unreliable, and none is given as a value."], "on_the_method": {"known_error": "None applies, since it gives no value."}}, "run_times": {"this_property": ["The learned potential PET-OMat, first guess at the structure, which DFT may not use (28 atoms): 13 s on 4 vCPUs (AMD EPYC).", "The learned potential PET-OMat, screening and relaxations of candidate slabs, 6 runs: from 90 s (at most 128 atoms, 1 face) to 6.3 min (at most 128 atoms, 12 faces) on 16 vCPUs (AMD EPYC), summing to 16 min.", "r²SCAN+rVV10 single point, 21 runs: from 26 s (28 atoms, 48 k-points) to 10 min (140 atoms, 24 k-points, cell with vacuum) on 16 vCPUs (AMD EPYC), summing to 54 min.", "r²SCAN+rVV10 single point, 5 runs (28 atoms): from 25 s (20 k-points) to 71 s (30 k-points) on 4 vCPUs, summing to 3.3 min.", "r²SCAN+rVV10 relaxation in a fixed cell, 2 runs (cell with vacuum): 67 s (56 atoms, 6 k-points, 10 steps) and 3.4 min (84 atoms, 9 k-points, 11 steps) on 16 vCPUs (AMD EPYC).", "r²SCAN+rVV10 single point with band energies (84 atoms, 12 k-points, bands at 17 k-points, cell with vacuum): 3.1 min on 16 vCPUs (AMD EPYC).", "r²SCAN+rVV10 single point with band energies (28 atoms, 3×3×3 k-mesh, bands at 1 k-point): 22 s on 4 vCPUs (AMD EPYC).", "HSE06 single point with band energies (28 atoms, 3×3×3 k-mesh, bands at 2 k-points): 51 s on 32 vCPUs (AMD EPYC).", "Together these used 22 vCPU-hours.", "These runs were for 8 cuts of its faces together."]}}